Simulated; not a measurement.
{"material": "amorphous Si₆₄Al₂₁Ta₁₅ oxynitride with 38% N", "family": "silicate, aluminate and oxynitride glasses", "design": {"Al": 21, "Mg": 0, "Sr": 0, "La": 0, "Y": 0, "Sc": 0, "Ta": 15, "Ti": 0, "nitrogen": 38}, "nominal_atomic_percent": {"Si": 24.1, "Al": 7.91, "Ta": 5.65, "O": 38.65, "N": 23.69}, "method": "One small cell of this glass, which a learned potential quenched from the melt. r²SCAN in the DFT code relaxed the atoms without spin, in a cell whose volume the potential had set, and HSE06 was run on the result. A gap lies between a cell's highest filled and lowest empty levels at Γ, so tail and defect states count. The formation energy is from the elements' crystals and O₂ and N₂ molecules, with no correction. The quench is many orders of magnitude faster than any real melt's, and the glass has no hydrogen or pores, so a deposited film may be denser or lighter. This composition may crystallise, unmix or lose nitrogen when it is really melted.", "check_against_measurements": "None of these values has been checked against measurements.", "atoms_in_the_cell": {"Al": 6, "N": 18, "O": 30, "Si": 19, "Ta": 4}, "shows_crystalline_order": false, "formation_energy_ev_per_atom": -2.159, "r2scan_gap_ev": 3.085, "hse06_gap_ev": 4.088, "relaxation": {"converged": true, "steps": 9, "energy_change_ev": -0.188, "largest_force_left_ev_per_angstrom": 0.039}, "structure_from_the_learned_potential": {"cubic_cell_side_angstrom": 9.981, "positions_angstrom": {"Al": [[7.641, 9.816, 9.224], [0.016, 0.175, 6.866], [1.604, 6.721, 9.977], [3.1, 0.487, 5.794], [2.307, 8.113, 7.385], [6.295, 0.862, 1.933]], "N": [[5.043, 3.309, 9.201], [2.006, 0.263, 1.419], [1.129, 4.708, 7.609], [2.597, 6.628, 1.52], [6.577, 7.542, 6.485], [7.732, 0.11, 3.175], [1.564, 8.289, 9.044], [4.601, 4.629, 1.694], [9.295, 4.958, 2.671], [3.098, 5.494, 4.044], [3.144, 8.426, 3.517], [9.127, 3.413, 7.363], [6.471, 2.739, 6.414], [6.019, 7.784, 3.792], [4.736, 0.249, 2.81], [7.083, 5.124, 0.428], [8.853, 1.107, 5.781], [8.356, 7.224, 4.249]], "O": [[9.938, 3.271, 9.953], [0.064, 1.879, 3.495], [7.338, 7.714, 9.1], [5.981, 9.827, 7.742], [9.979, 6.086, 0.108], [4.62, 9.397, 5.477], [1.754, 3.158, 5.272], [6.682, 5.152, 4.997], [0.606, 1.301, 8.243], [2.052, 6.8, 6.299], [6.469, 2.605, 1.528], [3.776, 4.414, 7.064], [2.319, 2.978, 8.923], [8.702, 6.196, 7.359], [3.94, 1.466, 6.976], [2.548, 3.132, 2.812], [1.703, 9.591, 6.475], [7.537, 2.692, 4.062], [7.608, 7.671, 1.625], [9.963, 5.262, 5.296], [0.874, 7.038, 3.558], [8.842, 8.935, 7.553], [6.395, 0.181, 0.358], [3.254, 5.485, 9.411], [5.201, 7.008, 0.513], [4.018, 8.1, 7.585], [4.903, 3.422, 4.159], [9.19, 9.762, 0.156], [7.621, 1.468, 8.295], [2.463, 0.929, 4.137]], "Si": [[1.573, 2.36, 3.878], [5.845, 3.838, 0.736], [3.537, 4.011, 8.653], [6.815, 6.854, 0.466], [3.985, 5.994, 0.87], [7.582, 8.359, 3.129], [5.31, 8.643, 6.866], [0.675, 3.132, 8.429], [8.551, 1.371, 4.094], [2.443, 6.891, 3.191], [8.094, 2.201, 6.869], [3.807, 4.171, 3.173], [6.839, 6.783, 4.939], [9.606, 4.948, 6.882], [9.584, 6.084, 3.879], [7.929, 7.575, 7.551], [3.026, 0.001, 2.69], [4.763, 8.862, 3.834], [6.378, 3.528, 4.856]], "Ta": [[1.006, 9.975, 9.84], [5.546, 1.84, 7.876], [9.041, 4.702, 0.876], [2.325, 4.982, 5.969]]}}, "structure_relaxed_by_dft": {"cubic_cell_side_angstrom": 9.981, "positions_angstrom": {"Al": [[7.583, 9.808, 9.151], [0.028, 0.144, 6.838], [1.57, 6.759, 0.03], [3.157, 0.526, 5.807], [2.318, 8.144, 7.398], [6.275, 0.91, 1.854]], "N": [[5.052, 3.3, 9.257], [1.91, 0.237, 1.429], [1.138, 4.724, 7.637], [2.586, 6.652, 1.535], [6.57, 7.508, 6.451], [7.718, 0.129, 3.108], [1.515, 8.313, 9.042], [4.597, 4.638, 1.733], [9.367, 4.909, 2.67], [3.092, 5.498, 4.068], [3.145, 8.431, 3.53], [9.159, 3.387, 7.335], [6.472, 2.708, 6.473], [6.012, 7.781, 3.771], [4.729, 0.227, 2.715], [7.097, 5.138, 0.479], [8.846, 1.068, 5.766], [8.34, 7.187, 4.191]], "O": [[9.968, 3.25, 9.948], [0.063, 1.893, 3.517], [7.311, 7.715, 9.084], [6.124, 9.765, 7.7], [9.954, 6.094, 0.138], [4.673, 9.435, 5.448], [1.798, 3.134, 5.312], [6.65, 5.119, 4.986], [0.606, 1.265, 8.246], [2.11, 6.822, 6.3], [6.523, 2.658, 1.567], [3.767, 4.417, 7.087], [2.337, 2.948, 8.896], [8.675, 6.156, 7.355], [4.042, 1.406, 7.089], [2.529, 3.143, 2.821], [1.743, 9.616, 6.461], [7.523, 2.688, 4.11], [7.556, 7.735, 1.588], [0.018, 5.266, 5.295], [0.868, 7.054, 3.552], [8.854, 8.887, 7.522], [6.254, 0.453, 0.137], [3.261, 5.472, 9.433], [5.178, 7.013, 0.518], [4.035, 8.194, 7.582], [4.874, 3.377, 4.181], [9.089, 9.767, 0.165], [7.68, 1.482, 8.291], [2.498, 0.95, 4.143]], "Si": [[1.574, 2.369, 3.901], [5.857, 3.875, 0.78], [3.552, 3.997, 8.677], [6.79, 6.844, 0.463], [3.967, 5.989, 0.896], [7.564, 8.367, 3.111], [5.342, 8.653, 6.829], [0.688, 3.13, 8.429], [8.541, 1.36, 4.085], [2.444, 6.894, 3.219], [8.105, 2.19, 6.846], [3.785, 4.171, 3.199], [6.823, 6.748, 4.901], [9.616, 4.932, 6.874], [9.608, 6.066, 3.864], [7.918, 7.544, 7.535], [2.99, 9.966, 2.663], [4.766, 8.878, 3.799], [6.336, 3.49, 4.91]], "Ta": [[0.912, 9.978, 9.842], [5.617, 1.767, 8.035], [9.06, 4.677, 0.888], [2.327, 4.996, 6.011]]}}, "run_times": ["a learned potential's quench at 7 K/ps in LAMMPS, 4 melts to a run, 4 runs (398 to 404 atoms): 4,246 to 4,411 s each on 4 vCPUs (AMD EPYC).", "a learned potential's quench of 6 small cells in LAMMPS (80 atoms): 305 s on 4 vCPUs (AMD EPYC).", "r²SCAN relaxation, 6 runs (77 to 82 atoms): 25 to 61 s each on 16 vCPUs (AMD EPYC, Intel Xeon).", "r²SCAN single point, 6 runs (77 to 82 atoms): 7 to 12 s each on 16 vCPUs (AMD EPYC, Intel Xeon).", "HSE06 single point, 6 runs (77 to 82 atoms): 13 to 21 s each on 16 vCPUs (AMD EPYC, Intel Xeon)."]}